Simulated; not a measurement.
{"property": "local vibrational modes of a defect", "host": "silicon", "formula": "Si", "defect": "Sb on a site of Si paired with an interstitial F", "symbol": "Sb_Si–F_i", "charge": "0", "space_group_of_the_host": "Fd-3m", "series": ["Local modes of an interstitial F paired with another defect, in silicon", "Local modes of Sb_Si–F_i in silicon, by charge", "Local modes of Sb_Si–F_i(0) across hosts"], "method": "Every value is calculated by DFT, and not measured, in the plane-wave PAW program VASP 6.6.1, and is in the meta-GGA r²SCAN unless it's under another method's name. The cell has 216 sites, on the lattice of r²SCAN in our DFT code, with one mean-value k-point, a cutoff of 500 eV and the PAW files F_GW_new, Sb_GW and Si. Each run began with a rough one in PBEsol. The form and spin that it starts from were the lowest at this charge in HSE06, in a search of many sites, shapes and spins in our DFT code, on an earlier build, in which this charge is stable for some Fermi levels. That leaves out states whose carrier spreads into the host's bands. Such a search misses a lower form in about 4% of cases. r²SCAN relaxed that start, and moved the light atom (F#1) by ±0.02 Å along three axes. The other force constants began as the perfect supercell's in r²SCAN, with guessed springs for new bonds. Those that a local mode needs were then calculated, by further moves along it, until at least 95% of it lay along calculated moves. That analysis is by our own code. To compare methods, r²SCAN, the screened hybrid HSE06 and the GGAs PBEsol and RPBE were each set to relax the defect in a cell of 64 sites with one k-point, and to move it there along the highest of those modes, up to three (only the highest of a degenerate set), allowing for a small change in their shape. All keep that one lattice. Each method's own would change its values. There is no dispersion term, spin–orbit coupling, temperature or zero-point expansion of the lattice.", "lab_check": "For modes of heavier atoms, r²SCAN passed a check against 45 measured lines in semiconductors, with none in an oxide. It found no mode for one. Its harmonic values of the rest were 2.0% off on average and 9% at worst, and its changes between defects in one host were 8% off, with the right sign in 269 of the 270 that were over 3%. HSE06 was about 2% off, and PBEsol and RPBE 3 to 4% too low. Over both H and heavier atoms, 45 isotope shifts were 4.6% off. Most of the measured lines were read in abstracts, reviews and tables, and no mode in a gap of the host's bands was among them.", "known_error": "In four defects in silicon, a 2×2×2 k-mesh changed the local modes in this cell by at most 1.3%. But it changed the two of H beside Pt by 6% and 25%, and H beside Ag didn't converge on it, so a defect with a deep level and a soft bond can be much further off. Harder PAW files at 950 eV changed 115 defects' modes by 0.5% on average and 7% at most. Moving every atom changed three defects' by at most 0.2%. A mode near a band's edge can count as local in one cell and not in another, and one can be missed if it's weakly localised, above all in a gap, or if it lies mostly on a displaced neighbour. Under 1,000 cm⁻¹ HSE06's values, which come from its forces, are now and then rough. ", "definitions": "A local mode here lies outside the perfect crystal's phonon bands (over 1% above their top, or in a gap and 2.5% clear of them), and has at least 30% of its kinetic energy on the light atoms and their neighbours. The defect's other atoms may have modes of their own, which are given apart, and only where they were calculated and lie over 2% above the bands. The point group is that of the atoms within about 3 Å of the defect, to 0.05 Å. Modes that it makes degenerate are given as one, at their mean, since the cell's shape and its k-points can split them, and can lower the point group too. Wavenumbers are harmonic unless they're called anharmonic, and are for each element's commonest isotope. Whether a mode shows in infrared absorption or Raman scattering isn't calculated. A light atom's force constants and own wavenumbers are with every other atom held, along its three principal axes, and aren't lines of a spectrum. Its quartiles are those of the wavenumbers among which its kinetic energy along that axis is shared once all atoms move. Inside the host's bands these are rough, since they rest mostly on the perfect crystal's force constants, and are no sharp lines. A small v is a vacancy.", "notes": ["RPBE has no value for a mode that may mix strongly with others in that method, or that it found unstable."], "structure_in_r²SCAN": {"shape": "One F lies between the sites, with 1 Si at 1.75 Å. One Sb lies on a 4-fold site of Si, with 4 Si at 2.56 to 2.71 Å. Those two atoms are 4.46 Å apart.", "point_group": "C3v", "atoms_Å": {"F#1": "0.000 0.000 0.000", "Si#2": "1.009 1.011 -1.011", "Sb#3": "2.575 2.577 -2.577"}, "largest_force_left_eV/Å": 0.009}, "electrons_in_r²SCAN": {"net_spin_μB": 0, "least_gap_within_one_spin_at_the_k_point_eV": 1.11, "energies_of_other_net_spins_above_it_unrelaxed_with_64_sites_and_one_k_point_eV": {"2 μB": 1.32}}, "top_of_the_host's_phonon_bands_in_r²SCAN": "519 cm⁻¹, from the force constants of a perfect cell of 216 sites.", "local_modes": [{"r²SCAN_wavenumber_cm⁻¹": 529, "degeneracy": 1, "lies": "2% above the host's phonon bands", "motion": "It mainly stretches Si#2–F#1.", "shares_of_its_kinetic_energy": {"F#1": 0.38, "Si#2": 0.23}, "moves_for_a_longest_of_1": {"F#1": "-0.58 -0.57 0.58", "Si#2": "0.33 0.37 -0.41"}, "changes_of_bonds_with_those_moves": {"F#1–Si#2": 1.65}, "direction_of_F#1's_move": "0° from a ⟨111⟩ direction", "isotopes_in_r²SCAN": [{"change": "³⁰Si in place of ²⁸Si at Si#2", "wavenumber_cm⁻¹": 525, "shift_cm⁻¹": -3.9}], "by_method_with_64_sites_and_one_k_point_cm⁻¹": {"r²SCAN": 535, "HSE06": 538, "PBEsol": 511}, "methods'_range_as_%_of_their_mean": 5.2}], "light_atoms_in_r²SCAN": [{"atom": "F#1", "neighbours_Å": {"Si#2": 1.75}, "principal_axes": [{"axis": "-0.57 -0.57 0.59", "force_constant_eV/Å²": 12.6, "own_wavenumber_cm⁻¹": 425, "quartiles_cm⁻¹": [260, 470, 530]}, {"axis": "0.51 0.31 0.80", "force_constant_eV/Å²": 4.74, "own_wavenumber_cm⁻¹": 260, "quartiles_cm⁻¹": [230, 270, 270]}, {"axis": "-0.64 0.76 0.11", "force_constant_eV/Å²": 4.64, "own_wavenumber_cm⁻¹": 258, "quartiles_cm⁻¹": [230, 270, 270]}]}], "bonds_by_method_with_64_sites_and_one_k_point_Å": {"F#1–Si#2": {"r²SCAN": 1.75, "HSE06": 1.748, "PBEsol": 1.777, "RPBE": 1.794}}, "host_crystal": {"primitive_cell_Å": ["0.0000 2.7221 -2.7221", "-2.7221 -2.7221 0.0000", "0.0000 2.7221 2.7221"], "supercell_matrices": {"216 sites": [[-3, -6, -3], [-3, 0, 3], [-3, 0, -3]], "64 sites": [[-2, -4, -2], [-2, 0, 2], [-2, 0, -2]]}}, "run_times": ["r²SCAN relaxation, force constants and local modes, in VASP, in the main cell (217 atoms): 4,417 s on 32 vCPUs (AMD EPYC).", "r²SCAN relaxation and displacements, in VASP, in the small cell (65 atoms): 307 s on 16 vCPUs (AMD EPYC).", "HSE06 relaxation and displacements, in VASP, in the small cell (65 atoms): 586 s on 16 vCPUs (AMD EPYC).", "PBEsol relaxation and displacements, in VASP, in the small cell (65 atoms): 84 s on 16 vCPUs (AMD EPYC).", "RPBE relaxation and displacements, in VASP, in the small cell (65 atoms): 141 s on 16 vCPUs (AMD EPYC).", "r²SCAN single point at another spin, in VASP, in the small cell (65 atoms): 68 s on 16 vCPUs (AMD EPYC)."]}